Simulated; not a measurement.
{"formula": "YAu2O4", "space_group": "C2/c", "property": "band gap", "method": {"name": "HSE06, without phonons or spin–orbit coupling, but for the values that name the coupling", "program": "dft", "known_error": "We have no test on such magnets, and in our tests on 44 magnetic insulators of 3d metals HSE06 missed the measured gap by 0.7 eV on average."}, "notes": ["Whether the gap is direct is judged in the zone of the magnetic cell, which is twice as large as the crystal's primitive cell and folds its bands.", "That is with the moments along c, and is only an estimate, since a magnet's band edges may be other states in the two methods.", "The remaining notes are on the crystal's structure and ground state.", "r²SCAN can choose the wrong magnetic order, or give one to a crystal that really has none."], "structure": {"cell": {"a": 8.311, "b": 10.007, "c": 5.926, "beta": 133.02}, "sites": [["Y", "4e", 0, 0.3756, 0.25], ["Au", "4a", 0, 0, 0], ["Au", "4c", 0.25, 0.25, 0], ["O", "8f", 0.1749, 0.1832, 0.2383], ["O", "8f", 0.1795, 0.4275, 0.0788]], "relaxed_in": "r²SCAN", "starting_structure": "a guess, made by putting other elements into another crystal's structure, and relaxing or resizing it with learned potentials"}, "values": {"band_gap_eV": 1.87, "gap_type": "indirect", "least_direct_gap_eV": 1.97, "band_gap_with_spin_orbit_eV": 1.84, "sizes_of_the_largest_moments_within_atomic_spheres_μB": {"Au": 0.49, "O": 0.13}}, "ground_state": {"method": "r²SCAN", "program": "dft", "energy_above_hull_meV_per_atom": 35, "band_gap_eV": 0.71, "band_gap_with_spin_orbit_eV": 0.69, "magnetic_order": "antiferromagnetic"}, "notes_on_the_results": {"notes": ["The gap with spin–orbit coupling is HSE06's, less the 0.03 eV that the coupling takes from the gap in r²SCAN on this structure."]}, "run_times": {"this_property": ["HSE06 single point with band energies (28 atoms, 18 k-points, bands at 7 k-points, spin-polarised): 1.7 min on 16 vCPUs (AMD EPYC)."]}}